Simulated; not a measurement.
{"formula": "Hf2S3", "space_group": "R-3", "property": "orbital make-up of the electronic states", "method": {"name": "r²SCAN, with Löwdin's projections of the states", "program": "our DFT code", "known_error": "In our tests on 61 crystals, our DFT code and VASP agreed within 0.05 eV on a centre and 1 point on a share nine times in ten, but another choice of orbitals often changes a share by 10 to 60% of itself, and typically moves a centre by 0.1 eV, or by 0.3 for an early metal's d and 0.7 for a metal's p."}, "notes": ["Our DFT code projects the states on free atoms' orbitals, made orthogonal by Löwdin's method, and our own script averages over energy, so counts and shares are approximate.", "A shell's centre is the mean energy of the middle 80% of its filled states, over all its element's atoms, and its marks are the means around their 10% and 90% points. Its count includes its share of the bonds, so a formally empty shell has one too.", "Energies are from the Fermi level, and states are counted down to −17 eV. A shell may have gaps between its marks, so its centre is a mean and needn't be a level. Weight in a distant band can pull a mark far out, and the centre too.", "Densities of states are of both spins, and are converged to about 5%, except beside narrow peaks and in dips. Those at the Fermi level are averaged over about 0.1 eV, so beside a steep edge they take in its tail.", "The rest of the states lies in shells that aren't named, such as most elements' outer s, or in no orbital, as between the atoms. Most metals' empty p shells aren't projected on, so their neighbours' counts and shares take in part of that weight.", "These states are calculated without spin–orbit coupling, which would split Hf 5d."], "caution": "The crystal's structure or ground state is in some doubt; see the notes after the results.", "values": {"filled_shells": {"Hf 5d": {"electrons_per_atom": 2.9, "centre_eV": null, "lower_mark_eV": null, "upper_mark_eV": -0.4}, "S 3p": {"electrons_per_atom": 4.6, "centre_eV": -4.84, "lower_mark_eV": -6.6, "upper_mark_eV": -3.3}}, "states_at_the_fermi_level_per_eV_per_atom": 0.34, "mean_states_per_eV_per_atom_in_ranges_from_the_fermi_level": {"−1.5 to 0 eV": 0.27, "−0.3 to 0 eV": 0.36, "0 to 0.3 eV": 0.37, "0 to 1.5 eV": 0.62}, "shares_at_the_fermi_level_percent": {"Hf 5d": 79, "S 3p": 14, "the rest": 7}, "states_at_the_fermi_level_per_eV_per_atom_of_its_element": {"Hf 5d": 0.67, "S 3p": 0.077}}, "structure": {"cell": {"a": 6.194, "c": 18.308}, "sites": [["Hf", "3a", 0, 0, 0], ["Hf", "3b", 0, 0, 0.5], ["Hf", "6c", 0, 0, 0.1685], ["S", "18f", 0.0025, 0.3375, 0.2506]], "relaxed_in": "r²SCAN", "starting_structure": "a guess, made by putting other elements into another crystal's structure, and relaxing or resizing it with learned potentials"}, "ground_state": {"method": "r²SCAN", "program": "our DFT code", "energy_above_hull_meV_per_atom": 43, "magnetic_order": "none"}, "notes_on_the_results": {"notes": ["Part of Hf 5d lies far down, among the s bands, which pull its lower mark down to −11.9 eV, and can pull its centre too, which comes out at −4.49 eV, so neither is given as a value.", "Within 1.5 eV of the Fermi level the density of states, per eV and atom and averaged over about 0.1 eV, is highest (0.91) at +0.75 eV. Unaveraged, it is under 0.002, as in a gap or a very light band, from about −2.32 to −1.42 eV.", "The remaining notes are on the crystal's structure and ground state.", "Another structure of this formula, one built by analogy with a form of Hf₂Se₃, in space group Cc, lies 40 meV per atom below the crystal."]}, "run_times": {"this_property": ["Our DFT code, r²SCAN single point with density of states (10 atoms, 7×7×7 k-mesh, 13×13×13 k-mesh for the density of states): 35 s on 16 vCPUs (AMD EPYC)."]}}